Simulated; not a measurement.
{"film": "amorphous In–Ga–Zn oxide (In:Ga:Zn = 3:1:1)", "defect": "one H in an oxygen vacancy", "series": "Single H atoms in oxygen vacancies in amorphous In–Ga–Zn oxide (In:Ga:Zn = 3:1:1), from site to site", "method": "Plane-wave PAW DFT in our DFT code, at the one k-point (¼, ¼, ¼) and at the film's own fixed lattice. r²SCAN found the structures, with the middle of a smooth cutoff at 330 eV in the searches and then at 540 eV. HSE06, DD-PBE0 and HISS are single points at those structures, at 510 eV. DD-PBE0 has 1/ε∞ = 0.26 of exact exchange, by the film's calculated ε∞, and HISS is a double range-separated hybrid. An even number of electrons was relaxed without spin, and then tested for a lower magnetic state in r²SCAN, but in the hybrids only at saddles with a narrow gap. \"HSE06, relaxed\" is no single point, but has each structure converged again in HSE06. At each charge DFT relaxed starting structures about the site, and for a full shell that stayed there a learned potential proposed more. The lowest form at the site was taken, which needn't be the lowest in the cell. Where hops were searched, it then settled, step by step, into any lower minimum that it reaches with its electrons kept, either over less than 0.2 eV or, if that minimum is no hop away, by a way no higher than its lowest hop. Values are for the settled form unless they say otherwise. Only forms with the H on metal were searched, and a hydroxyl beside trapped electrons may lie lower. Further electrons count as the defect's if a metal within 4.2 Å of the H has a good share of them, so their trap may be a new bond beside it. Some starts at −1 moved metals or an O by 1 to 3 Å to make room for one, and how fast such a form arises is unknown. The learned potential followed up only the first round of those starts, and only where that gave a new or lower form. A hop moves an O or H by over 1.5 Å to another site, or changes what an H is bonded to. It keeps any trapped electrons at every minimum and saddle on its way, and in r²SCAN has a barrier back of at least 0.15 eV. Its barrier is r²SCAN's highest saddle over the start, with no zero-point energy or correction for images. Where it has several, those within 0.1 eV of that one were tested too, and some lower ones, as where its prefactor is large. Its rate adds the waiting time over any of them that lengthens the wait by a quarter or more in some method. An untested one may still be the slowest. A rate is along that one way, and counts no time in any minimum but the start. A hop's end may fall further. A single hop may be undone, so these aren't the activation energies of diffusion. Climbing-image nudged elastic bands (NEBs) ran towards the likeliest neighbouring minima. A saddle was sought at each hump, and any that converged was relaxed down both sides, until saddles, or NEBs with no hump, joined the two ends, or a few rounds had run. The lowest hops found are given, with each sort of end in turn. Rates are from harmonic transition-state theory with quantum modes and no thermal expansion, times Skodje and Truhlar's tunnelling factor for a parabolic barrier. A prefactor is one saddle's rate divided by exp(−barrier/kT), so it includes the zero-point energy, which the barrier leaves out. Every method's rate has r²SCAN's prefactor, in which any other mode within 15 cm⁻¹ of zero counts as 15. The modes are the whole cell's, at the lower cutoff. Structures and charges are r²SCAN's. In, Ga and Zn count as bonded to O within 2.65, 2.35 and 2.5 Å, and to H within 2.45, 2.2 and 2.25. A bond to O is broken or made if it passes that by 0.15 Å on both sides. Coordinates are in Å from the O, the vacant site, the H or the middle of two H.", "film's_making": "The film is modelled by 8 cubic, periodic and stoichiometric cells of 168 atoms, with no surface and no hydrogen of their own. A learned potential cooled each from a melt, at 10 K/ps from 1,900 to 700 K, at no pressure. r²SCAN relaxed the cells to zero pressure, though a cube keeps a shear stress of about 1 GPa, and aged them: it put a vacancy (neutral, and +2) or a proton at each O, or a hydride beside each metal atom, relaxed, undid that and relaxed again, and kept any form that was over 0.04 eV lower with no O–O or metal–metal bond. A wider search can still find lower ones. A sputtered or ALD film isn't made so, and its structure may differ.", "known_errors": "At 34 sites r²SCAN's search was repeated with twice the effort and another seed. Of their 50 lowest barriers, 37 stayed within 0.05 eV. The rest moved by a median of 24%, and three several-fold, mostly as the defect began in another form. At the full cutoff and with opposite finite differences, 12 hops' r²SCAN prefactors moved by 0.08 of a decade (root mean square; 20%), but the harmonic approximation itself wasn't tested. Converged again in cells eight times as large, in r²SCAN at the lower cutoff, 61 barriers moved by 0.10 eV (root mean square; 12% of their mean), and most where the defect rearranges the film widely. Nine more had saddles whose filled level lay over r²SCAN's conduction edge or within 0.3 eV of it, and at least four of those ionised. Even with their electrons kept at the defect, the nine fell by 25% on average (17% in HSE06 at those structures), and two by over 75%. At the same structures, 31 r²SCAN barriers differed in VASP by 0.05 eV (root mean square; 6%). Against the RPA at the same structures, 36 barriers of defects with H were on average 12% lower in r²SCAN, and 7 to 8% in HSE06 and DD-PBE0, while HISS's scattered by 12%. For 24 of bare vacancies, the root mean square difference was 5% in HSE06 and DD-PBE0, 10% in r²SCAN and 14% in HISS.", "lab_check": "We found no measured barrier or rate that is known to be this defect's, so these values are unchecked. Models of films' anneals and transistors' drift that were built on like calculations have missed their tests against measurements.", "cell": {"atoms": "In42 Ga14 Zn14 O98", "side_Å": 12.91, "film's_density_g/cm³": 6.27}, "site": "cell 7, site 115 (In2GaZn), an O that was chosen at random, apart from its cell's others", "charges": [{"charge": "+1", "start": {"vacant_O_site_in_the_perfect_film": {"its_metals_(and_how_many_O_each_has)": "Ga at 1.80 Å (4 O), In at 2.14 Å (6 O), In at 2.16 Å (6 O), Zn at 2.23 Å (5 O)", "Bader_charge_e": -1.32, "electron's_potential_energy_over_the_mean_at_O_eV": -0.09}, "hydrogen_is": "H on metal", "hydrogen": [{"nearest_O_Å": 2.565, "its_metals": "Ga at 1.56 Å (3 O), In at 2.23 Å (5 O)", "Bader_charge_e": -0.45}]}, "search": "74 relaxations at neighbouring places, 35 NEBs and 30 saddles", "ionising": "It can give electrons to the conduction band, as it becomes a hydroxyl. In r²SCAN the lowest such way found has its top 1.64 eV over the start. That is only an upper bound, and has no rate, since the band lies well over its true edge at this k-point.", "hops": [{"hop": "from H on metal to a hydroxyl", "saddles_on_the_way": 1, "H_moves_Å": [2.15], "film's_change": {"furthest_move": "O by 0.47 Å", "bonds_made": "1 In–O"}, "saddle": {"its_unstable_mode_moves_most": "H", "hydrogen": [{"nearest_O_Å": 1.413, "next_O_Å": 2.59, "between_those_O_Å": 2.64, "nearest_O's_metals": "In at 2.13 Å (6 O), In at 2.16 Å (6 O), In at 2.16 Å (5 O)", "its_metals": "Ga at 1.73 Å (3 O), In at 2.35 Å (5 O)", "Bader_charge_e": 0.01}], "atoms_within_3.5_Å_of_the_moving_H_xyz": "H 0.00 0.00 0.00; O 1.06 0.17 0.92; Ga -1.24 -0.61 -1.04; In 0.46 2.23 0.59; O -1.03 1.51 1.84; O -1.12 -2.41 -0.45; O 1.87 -1.56 -1.42; O 1.82 1.86 -1.10; In 0.10 -0.02 2.84; In 2.87 0.04 -0.19; In 0.77 0.87 -2.68; O -0.48 -0.74 -2.83; Ga -2.77 1.39 1.30; In 0.96 -3.18 -0.54; O -2.93 -0.53 -1.82", "imaginary_wavenumber_cm⁻¹": 1082}, "end": {"hydrogen_is": "a hydroxyl", "hydrogen": [{"nearest_O_Å": 0.976, "next_O_Å": 2.16, "between_those_O_Å": 3.11, "nearest_O's_metals": "In at 2.22 Å (6 O), In at 2.22 Å (6 O), In at 2.30 Å (5 O)", "Bader_charge_e": 0.57}], "trapped_electrons": {"of_the_highest_filled_level": "Ga with 3 O has 22% (and gains 0.74 e), In with 4 O has 7% (and gains 0.24 e)", "closest_of_those_metals": "Ga–In at 2.73 Å, against 2.95 in the perfect film"}}, "end_over_the_start_eV": {"r²SCAN": 0.07, "HSE06": 0.06, "DD-PBE0": 0.09, "HISS": 0.36, "HSE06, relaxed": 0.06}, "barrier_eV": {"r²SCAN": 0.75, "HSE06": 0.82, "DD-PBE0": 0.84, "HISS": 1.06, "HSE06, relaxed": 0.82}, "barrier's_range_across_methods": {"eV": 0.31, "percent_of_their_mean": 36}, "repeats": [{"method": "r²SCAN in VASP 6.6.1, with its usual PAW potentials (In_d, Ga_d, Zn, O and H), at 600 eV and at the same k-point and structures. Where a filled level lies within 0.5 eV of the conduction edge, the lower of a singlet and a triplet is taken. A charged cell's PBEsol start warns of BRMIX, as it begins from neutral atoms.", "barrier_eV": 0.7}], "zero-point_change_eV": -0.08, "rates": {"100 °C": {"prefactor_THz": 17.0, "log10_of_the_rate_per_second": {"r²SCAN": 3.2, "HSE06": 2.2, "DD-PBE0": 1.9, "HISS": -1.0, "HSE06, relaxed": 2.2}, "range_in_decades": 4.2, "H's_rate_over_D's": 3.2}, "250 °C": {"prefactor_THz": 6.3, "log10_of_the_rate_per_second": {"r²SCAN": 5.6, "HSE06": 4.9, "DD-PBE0": 4.7, "HISS": 2.6, "HSE06, relaxed": 4.9}, "range_in_decades": 3.0, "H's_rate_over_D's": 2.1}, "400 °C": {"prefactor_THz": 4.1, "log10_of_the_rate_per_second": {"r²SCAN": 7.0, "HSE06": 6.5, "DD-PBE0": 6.4, "HISS": 4.7, "HSE06, relaxed": 6.5}, "range_in_decades": 2.3, "H's_rate_over_D's": 1.8}}}, {"hop": "from H on metal to a hydroxyl", "saddles_on_the_way": 1, "H_moves_Å": [1.5], "film's_change": {"furthest_move": "Zn by 0.65 Å", "move_over_0.5_Å": "1 Zn and 1 O", "bonds_broken": "2 In–O and 1 Ga–O", "bonds_made": "1 Ga–O and 2 Zn–O"}, "saddle": {"its_unstable_mode_moves_most": "H", "hydrogen": [{"nearest_O_Å": 1.292, "next_O_Å": 2.63, "between_those_O_Å": 2.63, "nearest_O's_metals": "Ga at 1.88 Å (4 O), In at 2.13 Å (5 O), In at 2.24 Å (6 O)", "Bader_charge_e": 0.12}], "atoms_within_3.5_Å_of_the_moving_H_xyz": "H 0.00 0.00 0.00; O -0.10 0.71 1.08; Ga -0.32 -1.01 -1.42; Ga -1.95 0.96 0.85; In 1.51 1.80 0.19; O 2.45 0.09 0.94; O -2.13 1.37 -0.95; O -2.48 -0.86 0.72; In 1.18 -0.43 2.52; O -0.09 -2.81 -0.82; O -2.01 -1.09 -2.22; In -1.34 -2.85 0.93; O 0.48 3.07 -1.07; O 0.49 -1.10 -3.18; O -0.21 -2.13 2.67; Zn -1.15 2.29 -2.36", "imaginary_wavenumber_cm⁻¹": 1123}, "end": {"hydrogen_is": "a hydroxyl", "hydrogen": [{"nearest_O_Å": 1.001, "next_O_Å": 2.44, "between_those_O_Å": 2.62, "nearest_O's_metals": "Ga at 1.95 Å (5 O), In at 2.21 Å (5 O), In at 2.34 Å (6 O)", "Bader_charge_e": 0.48}], "trapped_electrons": {"of_the_highest_filled_level": "Ga with 3 O has 24% (and gains 0.84 e)"}}, "end_over_the_start_eV": {"r²SCAN": 0.71, "HSE06": 0.8, "DD-PBE0": 0.84, "HISS": 1.21}, "barrier_eV": {"r²SCAN": 0.95, "HSE06": 1.07, "DD-PBE0": 1.1, "HISS": 1.38, "HSE06, relaxed": 1.07}, "barrier's_range_across_methods": {"eV": 0.43, "percent_of_their_mean": 38}, "zero-point_change_eV": -0.08, "rates": {"100 °C": {"prefactor_THz": 180.0, "log10_of_the_rate_per_second": {"r²SCAN": 1.4, "HSE06": -0.2, "DD-PBE0": -0.6, "HISS": -4.4, "HSE06, relaxed": -0.2}, "range_in_decades": 5.8, "H's_rate_over_D's": 3.0}, "250 °C": {"prefactor_THz": 72.0, "log10_of_the_rate_per_second": {"r²SCAN": 4.7, "HSE06": 3.5, "DD-PBE0": 3.3, "HISS": 0.6, "HSE06, relaxed": 3.5}, "range_in_decades": 4.1, "H's_rate_over_D's": 2.1}, "400 °C": {"prefactor_THz": 48.0, "log10_of_the_rate_per_second": {"r²SCAN": 6.5, "HSE06": 5.7, "DD-PBE0": 5.5, "HISS": 3.3, "HSE06, relaxed": 5.7}, "range_in_decades": 3.2, "H's_rate_over_D's": 1.8}}, "notes": ["At the end, relaxing in HSE06 led to another structure, with a move of 0.6 Å, so that has no value."]}, {"hop": "H moves among the metals", "saddles_on_the_way": 5, "H_moves_Å": [3.67], "film's_change": {"furthest_move": "O by 1.49 Å", "move_over_0.5_Å": "8 O, 1 Zn and 2 In", "bonds_broken": "6 In–O, 2 Ga–O and 1 Zn–O", "bonds_made": "6 In–O, 2 Ga–O and 3 Zn–O"}, "saddle": {"its_unstable_mode_moves_most": "H", "hydrogen": [{"nearest_O_Å": 2.32, "its_metals": "In at 1.84 Å (5 O), In at 1.89 Å (4 O), In at 2.43 Å (4 O)", "Bader_charge_e": -0.45}], "atoms_within_3.5_Å_of_the_moving_H_xyz": "H 0.00 0.00 0.00; In 0.44 -0.43 1.73; In -1.34 0.86 -1.01; O 0.41 0.85 -2.12; O -0.14 -2.26 0.67; O -0.74 2.23 0.51; In 2.14 0.73 -0.89; O 2.23 -0.91 0.48; In 1.08 -2.37 -0.94; O -2.73 -0.68 -0.88; O -1.31 0.10 2.65; O 1.74 1.64 2.53", "imaginary_wavenumber_cm⁻¹": 108}, "end": {"hydrogen_is": "H on metal", "hydrogen": [{"nearest_O_Å": 2.094, "its_metals": "In at 1.78 Å (5 O), In at 1.89 Å (4 O)", "Bader_charge_e": -0.41}]}, "end_over_the_start_eV": {"r²SCAN": 1.28, "HSE06": 1.21, "DD-PBE0": 1.22, "HISS": 1.26, "HSE06, relaxed": 1.23}, "barrier_eV": {"r²SCAN": 1.44, "HSE06": 1.37, "DD-PBE0": 1.38, "HISS": 1.41, "HSE06, relaxed": 1.39}, "barrier's_range_across_methods": {"eV": 0.07, "percent_of_their_mean": 5}, "zero-point_change_eV": -0.01, "rates": {"100 °C": {"prefactor_THz": 12.0, "log10_of_the_rate_per_second": {"r²SCAN": -6.3, "HSE06": -5.4, "DD-PBE0": -5.5, "HISS": -6.0, "HSE06, relaxed": -5.7}, "range_in_decades": 1.0, "H's_rate_over_D's": 1.2}, "250 °C": {"prefactor_THz": 13.0, "log10_of_the_rate_per_second": {"r²SCAN": -0.8, "HSE06": -0.1, "DD-PBE0": -0.1, "HISS": -0.5, "HSE06, relaxed": -0.3}, "range_in_decades": 0.7, "H's_rate_over_D's": 1.1}, "400 °C": {"prefactor_THz": 13.0, "log10_of_the_rate_per_second": {"r²SCAN": 2.3, "HSE06": 2.9, "DD-PBE0": 2.8, "HISS": 2.5, "HSE06, relaxed": 2.7}, "range_in_decades": 0.5, "H's_rate_over_D's": 1.1}}}]}], "note_on_the_runs": "A run of rough relaxations has up to four, with the time of all and the steps of the longest.", "run_times": ["rough r²SCAN relaxations of a search, in our DFT code, 26 runs (168 atoms): 346 to 726 s each on 8 vCPUs (AMD EPYC, Intel Xeon).", "rough r²SCAN bands, with their saddles and descents, in our DFT code, 35 runs (168 atoms): 161 to 2,611 s each on 8 vCPUs (AMD EPYC, Intel Xeon).", "r²SCAN saddle search and single point, in our DFT code, 4 runs (168 atoms): 315 to 352 s each on 8 vCPUs (AMD EPYC).", "single points in HSE06, DD-PBE0, HISS, with the search for lower states, in our DFT code, 6 runs (168 atoms): 37 to 114 s each on one H200.", "HSE06 saddle search and single point, in our DFT code, 3 runs (168 atoms): 32 to 33 s each on one H200.", "r²SCAN relaxation and single point, in our DFT code, 3 runs (168 atoms): 206 to 258 s each on 8 vCPUs (AMD EPYC).", "HSE06 relaxation and single point, in our DFT code, 3 runs (168 atoms): 21 to 33 s each on one H200.", "the whole cell's rough r²SCAN force constants, by finite differences, in our DFT code, 4 runs (168 atoms): 173 to 225 s each on one H200."]}